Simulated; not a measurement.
{"formula": "Sr8Rh3NbO16", "space_group": "I-42m", "property": "orbital make-up of the electronic states", "method": {"name": "r²SCAN, with Löwdin's projections of the states", "program": "our DFT code", "known_error": "In our tests on 61 crystals, our DFT code and VASP agreed within 0.05 eV on a centre and 1 point on a share nine times in ten, but another choice of orbitals often changes a share by 10 to 60% of itself, and typically moves a centre by 0.1 eV, or by 0.3 for an early metal's d and 0.7 for a metal's p."}, "notes": ["Our DFT code projects the states on free atoms' orbitals, made orthogonal by Löwdin's method, and our own script averages over energy, so counts and shares are approximate.", "A shell's centre is the mean energy of the middle 80% of its filled states, over all its element's atoms, and its marks are the means around their 10% and 90% points. Its count includes its share of the bonds, so a formally empty shell has one too.", "What a shell has below the lowest energy that is counted, as in the 2s bands of N, O and F, is left out, so its count can be short.", "Energies are from the Fermi level, and states are counted down to −12 eV. A shell may have gaps between its marks, so its centre is a mean and needn't be a level. Weight in a distant band can pull a mark far out, and the centre too.", "Densities of states are of both spins, and are converged to about 5%, except beside narrow peaks and in dips. Those at the Fermi level are averaged over about 0.1 eV, so beside a steep edge they take in its tail.", "The rest of the states lies in shells that aren't named, such as most elements' outer s, or in no orbital, as between the atoms. Most metals' empty p shells aren't projected on, so their neighbours' counts and shares take in part of that weight.", "The empty d shell of Sr is projected on for the shares, and not for the counts.", "The d shell of Sr is wide enough to take in part of the neighbours' states, so its weight at the Fermi level can be too high.", "The remaining notes are on the crystal's structure and ground state.", "Without a U, r²SCAN can turn an insulating oxide or halide with moments into a metal.", "r²SCAN can give a metal moments that are too large, or that the real one lacks, and can choose the wrong order."], "caution": "The crystal's structure or ground state is in some doubt; see the notes after the results.", "values": {"filled_shells": {"Rh 4d": {"electrons_per_atom": 7.0, "centre_eV": -3.18, "lower_mark_eV": -6.3, "upper_mark_eV": -0.2}, "Nb 4d": {"electrons_per_atom": 2.7, "centre_eV": -5.1, "lower_mark_eV": -6.9, "upper_mark_eV": -2.6}, "O 2p": {"electrons_per_atom": 5.1, "centre_eV": -3.16, "lower_mark_eV": -5.8, "upper_mark_eV": -1.3}}, "states_at_the_fermi_level_per_eV_per_atom": 0.23, "mean_states_per_eV_per_atom_in_ranges_from_the_fermi_level": {"−1.5 to 0 eV": 0.39, "−0.3 to 0 eV": 0.7, "0 to 0.3 eV": 0.14, "0 to 1.5 eV": 0.076}, "shares_at_the_fermi_level_percent": {"Rh 4d": 57, "O 2p": 37, "Sr 4d": 3, "the rest": 3}, "states_at_the_fermi_level_per_eV_per_atom_of_its_element": {"Sr 4d": 0.024, "Rh 4d": 1.2, "Nb 4d": 0.013, "O 2p": 0.15}}, "structure": {"cell": {"a": 5.513, "c": 25.577}, "sites": [["Sr", "4e", 0, 0, 0.1766], ["Sr", "4e", 0, 0, 0.3221], ["Sr", "8h", 0, 0.5, 0.0746], ["Rh", "2a", 0, 0, 0], ["Rh", "4d", 0, 0.5, 0.25], ["Nb", "2b", 0, 0, 0.5], ["O", "4e", 0, 0, 0.0814], ["O", "4e", 0, 0, 0.4203], ["O", "8h", 0, 0.5, 0.1695], ["O", "8i", 0.2091, 0.2091, 0.2498], ["O", "8i", 0.248, 0.248, 0.5]], "relaxed_in": "r²SCAN", "starting_structure": "a guess, made by putting other elements into another crystal's structure, and relaxing or resizing it with learned potentials"}, "ground_state": {"method": "r²SCAN", "program": "our DFT code", "energy_above_hull_meV_per_atom": 2, "magnetic_order": "ferromagnetic", "kind_of_order_is_decided_in_this_method": false}, "notes_on_the_results": {"notes": ["Within 1.5 eV of the Fermi level the density of states, per eV and atom and averaged over about 0.1 eV, is highest (0.93) at −0.25 eV. It stays above half of that from −0.58 to −0.08 eV. Within 1.5 eV of the Fermi level it is lowest (0.012) at +0.70 eV.", "The remaining notes are on the crystal's structure and ground state.", "The crystal's relaxation began in space group I-4 with 28 atoms in the primitive cell, and ended within 0.03 Å of the higher symmetry of space group I-42m.", "The magnetic order is undecided, since the lowest states are too close to rank with confidence.", "The Rh ions lie on a symmetry axis and, by a rough count from the net moment, may have their d level partly filled. Uniform strains that split it led to no clearly lower state, but no run started from a Jahn–Teller distortion that alternates from ion to ion. So r²SCAN could have missed a gap that needs such a distortion, or an order of the orbitals or charges.", "The ground state leaves out spin–orbit coupling, which is strong on Rh, and can change or remove the moments, and with them the order and any gap."]}, "run_times": {"this_property": ["Our DFT code, r²SCAN single point with density of states, 4 runs (28 atoms, 12×12×12 k-mesh for the density of states, spin-polarised): from 9.8 min (7×7×7 k-mesh) to 18 min (10×10×10 k-mesh) on 16 vCPUs (AMD EPYC), summing to 57 min.", "Of these, the runs added for the analysis of the shells (methods run: r²SCAN) used 7.0 vCPU-hours.", "Of these, the runs added for the analysis of the Fermi level (methods run: r²SCAN) used 8.2 vCPU-hours.", "A calculation may also rest on runs that weren't added for it."]}}